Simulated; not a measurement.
{"formula": "Fr4Ag3Cl10", "space_group": "I4/mmm", "property": "relaxed structure and formation energy", "method": {"name": "r²SCAN+rVV10", "program": "dft", "known_error": "On compounds with a large volume per atom in our tests, it missed measured formation enthalpies by 0.06 eV per atom and volumes by 1.7% on average."}, "notes": ["A learned potential took the relaxation's first steps, and DFT finished it. No distortion of lower symmetry was looked for, except any that an order of spins or orbitals brings, so the crystal may be unstable against one.", "The values with spin–orbit coupling rest on a further run, with no atom moved. All the others leave it out.", "The hull is built from a list of measured and predicted phases of these elements, in the same method. Most of those were relaxed by a learned potential and then loosely by DFT, which in a few left the potential's cell as it was.", "The states at the Fermi level are averaged over about 0.1 eV.", "A label such as Fr1 counts that element's sites, in the structure's order.", "The formation energy is relative to bcc Fr (a calculated form, as the solid has never been made), fcc Ag and Cl₂ molecules.", "Our list of phases has no other structure of this formula, so none was compared.", "Nearly all the compounds of Fr from which the hull is built are copies of like elements' compounds, so a missing competing phase is likelier than usual.", "Francium has no stable isotope, so this crystal is radioactive."], "caution": "Some of these results are doubtful; see the notes after them.", "values": {"formation_energy_eV_per_atom": -1.479, "energy_above_hull_meV_per_atom": 8, "band_gap_eV": 0.0, "states_at_fermi_level_per_eV_per_atom": 0.28, "unenhanced_sommerfeld_coefficient_mJ_per_K2_per_mol_of_atoms": 0.66, "density_g_per_cm3": 5.24, "volume_Å3_per_atom": 29.25, "magnetic_order": "none", "formation_energy_with_spin_orbit_eV_per_atom": -1.479, "band_gap_with_spin_orbit_eV": 0.0, "states_at_fermi_level_with_spin_orbit_per_eV_per_atom": 0.28, "dimensions_of_bonding": 3, "is_polar": false, "nearest_neighbours_Å": {"Ag–Cl": 2.56, "Fr–Cl": 3.53}, "neighbours": {"Fr1": "9 Cl (1 at 3.53, 4 at 3.57 and 4 at 3.64 Å)", "Fr2": "12 Cl (4 at 3.61, 4 at 3.62 and 4 at 3.64 Å) [FrCl₁₂ cuboctahedron]", "Ag1 and Ag2": "6 Cl at 2.56 to 2.57 Å [AgCl₆ octahedron]", "Cl1, Cl2 and Cl4": "2 Ag at 2.56 to 2.57 Å (178 to 180° apart) and 4 Fr at 3.57 to 3.64 Å", "Cl3": "1 Ag at 2.57 Å and 5 Fr (1 at 3.53 and 4 at 3.64 Å)"}, "lowest_mixture_of_other_formulas": [{"formula": "FrAgCl3", "space_group": "I4/mmm", "share_of_atoms": 0.882, "formation_energy_eV_per_atom": -1.383, "structure_is_by_analogy": true}, {"formula": "FrCl", "space_group": "Pm-3m", "share_of_atoms": 0.118, "formation_energy_eV_per_atom": -2.266, "structure_is_by_analogy": true}], "energy_above_that_mixture_meV_per_atom": 8}, "structure": {"cell": {"a": 5.147, "c": 37.534}, "sites": [["Fr", "4e", 0, 0, 0.2989], ["Fr", "4e", 0, 0, 0.4326], ["Ag", "2a", 0, 0, 0], ["Ag", "4e", 0, 0, 0.1363], ["Cl", "4c", 0, 0.5, 0], ["Cl", "4e", 0, 0, 0.0682], ["Cl", "4e", 0, 0, 0.2048], ["Cl", "8g", 0, 0.5, 0.1353]], "relaxed_in": "r²SCAN+rVV10", "before_relaxation": {"source": "a guess, made by putting other elements into another crystal's structure, with its cell estimated from like compounds, by learned potentials and a fit to DFT's volumes", "space_group": "I4/mmm", "cell": {"a": 5.214, "c": 38}, "sites": [["Fr", "4e", 0, 0, 0.2998], ["Fr", "4e", 0, 0, 0.4324], ["Ag", "2a", 0, 0, 0], ["Ag", "4e", 0, 0, 0.1366], ["Cl", "4c", 0, 0.5, 0], ["Cl", "4e", 0, 0, 0.0677], ["Cl", "4e", 0, 0, 0.206], ["Cl", "8g", 0, 0.5, 0.1349]]}}, "notes_on_the_results": {"notes": ["Through its 6 Cl, Ag1 shares corners with 6 Ag (Ag–Cl–Ag 180°). Through its 6 Cl, Ag2 shares corners with 5 Ag (Ag–Cl–Ag 178 to 180°). That count leaves out Fr.", "The relaxed crystal is itself among the listed phases, one built by analogy with a form of Cs₄Ag₃Cl₁₀.", "No lower state came from starting with parallel or opposed spins.", "By the formula's charges, there are holes on its Ag or its anions, which r²SCAN+rVV10 may spread too far. So the real crystal may have moments or a gap, as most other salts with such holes do in our calculations."]}, "run_times": {"relaxation_and_ground_state": ["The learned potential PET-MAD, first guess at the structure, which DFT may not use (17 atoms): 14 s on 4 vCPUs (AMD EPYC).", "r²SCAN+rVV10 single point, 4 runs (17 atoms): from 51 s (64 k-points, light settings) to 1.8 min (25 k-points, spin-polarised) on 4 vCPUs (Intel Xeon), summing to 4.5 min.", "r²SCAN+rVV10 single point, 14 runs: from 30 s (17 atoms, 49 k-points, spin-polarised, light settings) to 4.7 min (34 atoms, 32 k-points, spin-polarised, light settings) on 16 vCPUs, summing to 23 min.", "r²SCAN+rVV10 relaxation, 2 runs (17 atoms): 68 s (81 k-points, 6 steps) and 2.6 min (200 k-points, 5 steps) on 16 vCPUs.", "r²SCAN+rVV10 single point with band energies (17 atoms, 128 k-points, bands at 74 k-points): 66 s on 16 vCPUs (Intel Xeon).", "r²SCAN+rVV10 single point with density of states (17 atoms, 49 k-points, 392-point k-mesh for the density of states): 43 s on 16 vCPUs (Intel Xeon).", "r²SCAN+rVV10+SOC single point with density of states (17 atoms, 49 k-points, 392-point k-mesh for the density of states): 11 min on 16 vCPUs (Intel Xeon).", "Together these used 11 vCPU-hours."]}}